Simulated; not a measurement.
{"series": "Adsorption of the monoaminosilanes on TiN(111), with a full layer of O in the places of the next N", "what_changes": "the amino group", "about": "These values are gathered from the members' own records, and the series may have further members that aren't given here. A pair of members is compared in the methods that have both. The methods disagree on it if two put it in opposite orders, each by more than any stated margin, and it's otherwise too close to tell if one is within that margin. Signs are counted likewise. A percentage is null where the mean size is within the margin. Agreement between methods doesn't show that they're right.", "quantities": [{"quantity": "adsorption energy, in eV", "methods_and_checks": ["Plane-wave PAW DFT, with one adsorbate in a periodic slab's cell. A learned potential proposed the poses, r²SCAN+rVV10 relaxed the best, and the other functionals took its lowest structure, which they relaxed again on metals and left as it was elsewhere, so another form may be lower in them. Each value is for the lowest structure found in which the adsorbate stays whole, counted from the clean slab and the free adsorbate, and is negative for binding. A member that reacted in every start, or in effect in its lowest structure, is missing. Reactions weren't searched for and no barrier was calculated, so a member with no remark on a lower product may be only metastable too. Members can also differ in their cell, as each one's coverage shows, and unlike surfaces in their slab's thickness and in how fully they're ended."], "members": [{"member": "SiH3(NMe2)", "note": "1.1 per nm²; N bonded to the surface's Ti at 2.12 Å, with 3 Ti–N bonds of the slab opened; its class is unchecked against measurements", "r²SCAN+rVV10": -0.97, "rev-vdW-DF2": -0.85, "vdW-DF2": -1.37}, {"member": "SiH3(NiPr2)", "note": "1.1 per nm²; N bonded to the surface's Ti at 2.16 Å, with 3 Ti–N bonds of the slab opened; the search also met a lower product of a reaction, at -1.91 eV in r²SCAN+rVV10; its class is unchecked against measurements", "r²SCAN+rVV10": -0.87, "rev-vdW-DF2": -0.73, "vdW-DF2": -1.21}, {"member": "SiH3(NSi2H6)", "note": "1.1 per nm²; no bond to the surface; its class is unchecked against measurements", "r²SCAN+rVV10": -0.53, "rev-vdW-DF2": -0.49, "vdW-DF2": -0.51}], "agreement": {"margin": 0.05, "all methods": {"on_each_member's_sign": {"agree": 3, "disagree": 0}, "on_each_pair's_order": {"agree": 3, "disagree": 0}}, "rev-vdW-DF2 against r²SCAN+rVV10": {"on_each_member's_sign": {"agree": 3, "disagree": 0}, "on_each_pair's_order": {"agree": 3, "disagree": 0}, "mean_difference": 0.1, "mean_absolute_difference_as_percent_of_the_mean_size": 12.7, "mean_absolute_difference_in_changes_between_members_as_percent_of_their_mean_size": 22.7}, "vdW-DF2 against r²SCAN+rVV10": {"on_each_member's_sign": {"agree": 3, "disagree": 0}, "on_each_pair's_order": {"agree": 3, "disagree": 0}, "mean_difference": -0.24, "mean_absolute_difference_as_percent_of_the_mean_size": 32.1, "mean_absolute_difference_in_changes_between_members_as_percent_of_their_mean_size": 95.5}}}]}